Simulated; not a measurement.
{"title": "Diffusion of Ir through RhSi, as an interstitial", "series": ["Guests in RhSi, between the sites", "Ir in silicides, between the sites"], "method": "Plane-wave PAW DFT in our DFT code, in a neutral periodic cell of the ideal crystal, of fixed size, at 0 K, with no zero-point energy or spin–orbit coupling. The learned potential PET-OMat-S 1.0 proposed starting structures, and gives none of the values. r²SCAN relaxed them with quicker settings: a 2×2×2 k-mesh, a smearing of 0.2 eV, coarser grids, larger cores for a host's late metals, and plane waves that fade out around 390 eV. r²SCAN's energies are single points at those structures, on a 6×6×5 mesh (interpolated from a coarser one) with that cutoff at 570 eV and a search for lower electronic and magnetic states, and are extrapolated from a smearing of 0.1 eV to none. PBEsol, RPBE and optB86b-vdW gave single points on the coarse mesh, with spin only where r²SCAN has moments and with those structures stretched to each one's own lattice, and take r²SCAN's correction for the mesh. As a second code, VASP repeated r²SCAN's single points on the coarse mesh, at 600 eV and with its own PAW datasets, and takes the same correction. It's left out where its run seems to have lost the guest's moment, or didn't converge.", "search": "The potential found 22 forms and tried 86 paths between them. r²SCAN then made 28 relaxations, screened the saddles that could matter by single points, and made 18 climbing-image elastic bands, from bent starts. No saddle's vibrations were calculated. The search lets the guest push out a host atom that stays near, but adds no other defect to the ideal crystal. This is diffusion through the perfect lattice, while in a real film grain boundaries are often much faster.", "definitions": "The migration barrier is the highest saddle of the lowest path found on which the guest can travel without end, over the defect's lowest form. The highest saddle over the guest's own element is the solution energy plus the barrier. The guest comes from face-centred cubic Ir. A relaxation volume is by how much the defect would swell the crystal at a fixed shape (which the bulk modulus also assumes), and directions are on the conventional cell's three axes.", "known_errors": "Interstitials' barriers in compounds haven't been checked against measurements. In tests, a final mesh 1.6 times as dense moved 9 barriers by 0.01 eV on average (0.4% of their size, and 0.03 eV at most), and 21 vacancies' formation energies by 0.03 eV on average (1.4% of their size, and 0.13 eV at most). Cells of twice the size moved 14 barriers by 0.09 eV on average (3.0% of their size, and 0.39 eV at most), and 12 vacancies' formation energies by 0.07 eV on average (2.3% of their size, and 0.29 eV at most). VASP in our DFT code's place moved 7 barriers by 0.01 eV on average (0.3% of their size, and 0.02 eV at most), and 4 vacancies' formation energies by 0.01 eV on average (0.3% of their size, and 0.02 eV at most). The search can miss a lower path or form. Of 53 routes that a test searched again, twice as hard and with other potentials, 4 ended with a saddle or a resting form over 0.1 eV lower, and 2 with one that much higher, by up to 23% of the barrier. ", "host": {"name": "RhSi", "structure": "MnP type", "space_group": "Pnma (62)", "r²SCAN lattice constants, Å": [5.545, 3.092, 6.376], "r²SCAN bulk modulus, GPa": 218, "supercell": "96 sites, at least 11.26 Å from their images", "formation energy, eV per atom": {"r²SCAN": -0.85, "PBEsol": -0.89, "RPBE": -0.79, "optB86b-vdW": -0.78, "r²SCAN in VASP": -0.84}, "r²SCAN mean Bader charges, e": {"Rh": -0.81, "Si": 0.81}, "r²SCAN chemical potentials, in eV from the pure elements'": {"Rh-rich": {"Rh": 0.0, "Si": -1.69}, "Si-rich": {"Rh": -1.69, "Si": 0.0}}}, "values": {"migration barrier, eV": {"r²SCAN": 1.31, "PBEsol": 1.25, "RPBE": 1.22, "optB86b-vdW": 1.3, "r²SCAN in VASP": 1.32}, "solution energy, eV": {"r²SCAN": 2.88, "PBEsol": 3.06, "RPBE": 2.67, "optB86b-vdW": 2.77, "r²SCAN in VASP": 2.89}, "highest saddle over the guest's own element, eV": {"r²SCAN": 4.19, "PBEsol": 4.31, "RPBE": 3.88, "optB86b-vdW": 4.07, "r²SCAN in VASP": 4.2}, "directions": "That barrier is for travel along [0 1 0] or any equivalent.", "migration barrier in all three dimensions, eV": {"r²SCAN": 2.37, "PBEsol": 2.52, "RPBE": 2.18, "optB86b-vdW": 2.24, "r²SCAN in VASP": 2.38}, "with the guest never resting on a host atom's site": {"lowest such form over the lowest of all, eV": {"r²SCAN": 0.3, "PBEsol": 0.32, "RPBE": 0.24, "optB86b-vdW": 0.27, "r²SCAN in VASP": 0.3}, "migration barrier from that form, eV": {"r²SCAN": 1.87, "PBEsol": 1.96, "RPBE": 1.73, "optB86b-vdW": 1.84, "r²SCAN in VASP": 1.87}}, "agreement": "r²SCAN, PBEsol, RPBE and optB86b-vdW put the migration barrier from 1.22 to 1.31 eV, a spread of 7% of r²SCAN's value."}, "rates": {"about": "Each is log₁₀ of a rate in s⁻¹, as ν exp(−E/kT) with that functional's energy. ν is 2.6 THz, the frequency in a sine-shaped well of the limiting hop's r²SCAN height, length and mass. That leaves out the entropy and the number of equivalent hops, which can add two or more decades, and an error of 0.1 eV is 0.75 decades at 400 °C.", "one interstitial's passages over the highest saddle": {"100 °C": {"r²SCAN": -5.3, "PBEsol": -4.4, "RPBE": -4.0, "optB86b-vdW": -5.1}, "400 °C": {"r²SCAN": 2.6, "PBEsol": 3.1, "RPBE": 3.3, "optB86b-vdW": 2.7}, "800 °C": {"r²SCAN": 6.3, "PBEsol": 6.6, "RPBE": 6.7, "optB86b-vdW": 6.3}}}, "the lowest form, in r²SCAN": {"form": "The guest is on a site of Rh, 0.03 Å from its centre. An atom of Rh (4.2 Å from the guest) lies off the sites, 2.18 Å from an atom of Si.", "guest's nearest atoms' distances, Å": {"Si": [2.4, 2.4, 2.42, 2.43, 2.48, 2.53], "Rh": [2.84, 2.89, 3.01, 3.03, 3.09]}, "guest's Bader charge, e": -1.51, "guest's Bader volume, Å³": 19.7, "guest's moment, μB": 0.0, "relaxation volume, Å³": 21.0, "atoms around the guest (x y z from it, Å)": "Si 1.61 -1.58 0.83; Si -1.03 1.54 -1.54; Si -1.76 -0.04 1.66; Si -1.02 -1.58 -1.53; Si 1.02 -0.02 -2.26; Si 1.72 1.60 0.94; Rh -2.77 -0.03 -0.60; Rh 2.78 0.33 -0.72; Rh -0.01 1.51 2.60; Rh -0.02 -1.57 2.59; Rh 0.00 3.09 0.02; Rh -0.01 -3.14 0.01"}, "the highest saddle, in r²SCAN": {"on a hop in which": "an atom of Si moves 1.88 Å and the guest moves 1.75 Å", "guest's nearest atoms' distances, Å": {"Si": [2.24, 2.27, 2.48, 2.69], "Rh": [2.55, 2.59, 2.7, 2.7]}, "guest's Bader charge, e": -1.34, "guest's Bader volume, Å³": 18.7, "guest's moment, μB": 0.0, "relaxation volume, Å³": 20.5, "atoms around the guest (x y z from it, Å)": "Si -2.08 0.78 -0.31; Si 0.44 -0.64 2.14; Si 0.20 2.44 0.44; Rh -0.86 -0.84 -2.25; Rh 2.04 -0.77 -1.38; Si -1.76 -2.01 -0.32; Rh -0.89 1.25 2.22; Rh 1.99 1.05 1.50; Rh -0.81 2.23 -1.83; Si 0.90 0.77 -2.86; Rh 1.95 2.27 -1.24; Rh -0.89 -2.47 1.93; Rh 1.90 -2.35 1.40"}, "path": {"about": "Energies here are r²SCAN's with the quicker settings, over form A, which is the lowest with the final ones. These hops can be repeated without end, and each round advances the guest by 3.09 Å along [0 1 0] on average.", "forms": {"A": {"energy, eV": 0.0, "form": "The guest is on a site of Rh, 0.03 Å from its centre. An atom of Rh (4.2 Å from the guest) lies off the sites, 2.18 Å from an atom of Si."}, "B": {"energy, eV": 0.31, "form": "The guest lies off the sites, 1.83 Å from the nearest."}, "C": {"energy, eV": 1.1, "form": "The guest is on a site of Si, 0.35 Å from its centre. An atom of Si lies off the sites, 2.25 Å from the guest."}}, "hops": [{"from": "B", "to": "C", "in which": "an atom of Si moves 1.88 Å and the guest moves 1.75 Å", "top, eV": 1.31}, {"from": "C", "to": "B", "in which": "an atom of Si moves 1.88 Å and the guest moves 1.75 Å", "top, eV": 1.31}]}, "run_times": ["r²SCAN relaxation of the perfect supercell, in our DFT code (96 atoms): 36 s on 16 vCPUs (AMD EPYC).", "r²SCAN single points at the full cutoff, on the fine mesh with a search for lower electronic states, and on the coarse mesh, in our DFT code, 7 runs (96 to 97 atoms): 31 to 96 s each on one H100.", "single points in PBEsol, RPBE, optB86b-vdW, in our DFT code, 2 runs (96 to 97 atoms): 9 to 51 s each on one H100.", "relaxations of a reference crystal or molecule in each functional, in our DFT code, 8 runs (1 to 8 atoms): 8 to 162 s each on 8 vCPUs (AMD EPYC, AMD EPYC 9755, Intel Xeon).", "a search for forms and paths with the learned potential PET-OMat-S 1.0, which only proposes structures, 2 runs (97 atoms): 1,146 to 1,814 s each on 8 vCPUs (AMD EPYC, Intel Xeon).", "a stretch of the search for the lowest path, which is many r²SCAN relaxations and elastic bands, in our DFT code (97 atoms): 376 s on one H100."]}